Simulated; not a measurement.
{"property": "ideal strength in uniaxial strain", "host": "TaN", "host_structure": "WC-type", "load": "uniaxial strain normal to (1 1 -2 0)", "series": ["Ideal strengths of WC-type TaN", "The ideal strength of WC-type crystals in uniaxial strain normal to (1 1 -2 0)"], "definition": "The crystal is stretched along z, the normal to (1 1 -2 0), with that plane's lattice held, as in a film on a rigid substrate. Its atoms relax, and its planes may slide. The x axis is along [0 0 0 1]. The ideal strength is the first peak of the true stress against the engineering strain, along a path that keeps the cell's periodicity and the symmetry that the load leaves. It is an upper bound for a crystal with no defects, and real ones usually fail far below it.", "method": "r²SCAN, PBEsol and RPBE each relaxed the crystal and followed its own path, in VASP 6.6.1 (a patched build), in a cell of 2 atoms with 9,261 k-points and Methfessel–Paxton smearing of 0.2 eV. All values are from plane waves to 600 eV and the PAW datasets Ta_sv_GW and N_GW_new. Stresses were corrected for the basis's Pulay stress. An optimiser of ours relaxed whatever the load's symmetry leaves free, until what was left should change the stress by about 1% or 0.02 GPa, though a point, even the peak, can be some 6% high where the crystal is about to give way. The highest point was then nudged, within that symmetry, and relaxed again more tightly. A fall of under 2% or 0.12 GPa isn't counted as a peak. The peak is the highest calculated point, so its strain can be off by half a step, and its stress can be about 2% low. The runs had no spin, and at the highest stress a start from parallel moments found no lower state. r²SCAN's path was tested near its highest stress, and further back if it was unstable there. The test took the phonons by finite displacements (Phonopy), at the 16 wavevectors of a supercell of 32 atoms with 216 k-points, and long waves in every direction from the elastic constants under that stress. It misses instabilities at other wavevectors, and any that has healed by that strain. Wavevectors are in the conventional cell's reciprocal vectors. There is no spin–orbit coupling, zero-point motion or temperature.", "known_errors": "Values of this sort haven't been checked against measurements. In a sample of cases, a finer k-mesh with less smearing moved most peaks by under 1%, but several metals' by up to 7%. Where a curve pauses, the mesh can also decide whether that pause counts as the first peak, and so change the value severalfold. Single points in a second code, our DFT code, on the same structures gave most peak stresses within 2%, and all over 1 GPa within 6%. A metal's first slope is less certain than its peak. ", "peak_stress_GPa": {"r2SCAN": 72.5, "PBEsol": 71.8, "RPBE": 62.9}, "agreement": "The methods span 9.6 GPa, or 14% of their mean size.", "strain_at_the_peak_percent": {"r2SCAN": 27.0, "PBEsol": 27.0, "RPBE": 27.0}, "how_the_path_ends": {"r2SCAN, PBEsol and RPBE": "The stress passes through a smooth peak."}, "earlier_instability": "In r²SCAN no tested phonon or long wave is clearly unstable at a strain of 21.0%, where the stress is 97% of its highest.", "peak_stress_over_modulus_under_this_load_r2SCAN": 0.107, "unstrained_crystal": {"space_group": "P-6m2 (187)", "conventional_cell_to_which_the_indices_refer": {"r2SCAN": {"a_ang": 2.936, "c_ang": 2.885, "gamma": 120.0}, "PBEsol": {"a_ang": 2.925, "c_ang": 2.872, "gamma": 120.0}, "RPBE": {"a_ang": 2.964, "c_ang": 2.913, "gamma": 120.0}}, "modulus_under_this_load_from_the_elastic_constants_r2SCAN_GPa": 677, "the_same_from_a_parabola_through_the_path's_first_three_points_r2SCAN_GPa": 672, "structure_r2SCAN": {"cell_ang": [[0.0, 2.543, 1.468], [0.0, -2.543, 1.468], [2.885, 0.0, 0.0]], "atoms_ang": ["Ta 0.000 0.000 0.000", "N 1.442 -0.848 1.468"]}}, "path_r2SCAN": {"columns": ["strain_percent", "stress_GPa", "energy_meV_per_atom", "volume_change_percent", "the_Ta–N_bond_that_stretches_most_ang"], "rows": ["0.0 | -0.01 | 0.0 | 0.0 | 2.226", "1.2 | 7.77 | 3.2 | 1.2 | 2.237", "3.0 | 18.4 | 19.1 | 3.0 | 2.254", "6.0 | 33.7 | 72.1 | 6.0 | 2.284", "9.0 | 45.7 | 152.6 | 9.0 | 2.315", "12.0 | 55.0 | 254.5 | 12.0 | 2.347", "15.0 | 62.0 | 372.8 | 15.0 | 2.381", "18.0 | 66.9 | 503.2 | 18.0 | 2.416", "21.0 | 70.2 | 641.8 | 21.0 | 2.451", "24.0 | 72.1 | 785.5 | 24.0 | 2.488", "27.0 | 72.5 | 931.4 | 27.0 | 2.526", "30.0 | 71.9 | 1077.2 | 30.0 | 2.564", "33.0 | 70.4 | 1220.8 | 33.0 | 2.604"]}, "tests_of_stability_r2SCAN": {"columns": ["strain_percent", "lowest_phonon", "stiffness_of_the_softest_long_wave_GPa"], "rows": ["21.0 | 1.20 THz at q = (0, 0, 0.5) | 32.6"]}, "path_PBEsol_strain_percent_and_stress_GPa": "0.0 0.02; 1.2 7.72; 3.0 18.2; 6.0 33.3; 9.0 45.1; 12.0 54.4; 15.0 61.3; 18.0 66.3; 21.0 69.6; 24.0 71.3; 27.0 71.8; 30.0 71.3; 33.0 69.7", "path_RPBE_strain_percent_and_stress_GPa": "0.0 -0.01; 1.2 6.97; 3.0 16.5; 6.0 30.1; 9.0 40.7; 12.0 48.9; 15.0 54.9; 18.0 59.0; 21.0 61.7; 24.0 62.9; 27.0 62.9; 30.0 62.0; 33.0 60.2", "at_the_highest_stress_r2SCAN": {"space_group": "Amm2 (38)", "stresses_xx_yy_zz_yz_xz_xy_GPa_tension_positive": [14.0, 28.5, 72.5, 0.0, 0.0, 0.0], "bonds_in_the_cell_with_their_lengths_unstrained_and_here_ang": ["4 Ta–N: 2.23 to 2.53", "2 Ta–N: 2.23 to 2.18"], "structure": {"cell_ang": [[0.0, 2.543, 1.864], [0.0, -2.543, 1.864], [2.885, 0.0, 0.0]], "atoms_ang": ["Ta 0.000 0.030 0.000", "N 1.442 -0.877 1.864"]}}, "run_times": ["r²SCAN relaxation of the crystal, in VASP (2 atoms): 229 s on 16 vCPUs (AMD EPYC).", "r²SCAN relaxations along the path, in VASP (2 atoms): 1,074 s on 16 vCPUs (Intel Xeon).", "r²SCAN single point at the peak, and a trial of moments, in VASP (2 atoms): 281 s on 16 vCPUs (AMD EPYC).", "r²SCAN phonons and stiffness of the unstrained crystal, in VASP (32 atoms): 5,324 s on 32 vCPUs (AMD EPYC).", "r²SCAN phonons and stiffness of the strained crystal, in VASP (32 atoms): 6,258 s on 32 vCPUs (AMD EPYC).", "PBEsol relaxation of the crystal, in VASP (2 atoms): 56 s on 16 vCPUs (AMD EPYC).", "PBEsol relaxations along the path, in VASP (2 atoms): 539 s on 16 vCPUs (Intel Xeon).", "RPBE relaxation of the crystal, in VASP (2 atoms): 53 s on 16 vCPUs (AMD EPYC).", "RPBE relaxations along the path, in VASP (2 atoms): 628 s on 16 vCPUs (Intel Xeon)."]}